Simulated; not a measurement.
{"formula": "Fr2LiYBr6", "space_group": "Fm-3m", "property": "effective masses", "method": {"name": "r²SCAN+rVV10 without spin–orbit coupling or phonons, as the bare bands' conductivity masses, averaged over each edge's carriers at 300 K", "program": "The DFT code and BoltzTraP2 26.3.1", "known_error": "In our tests against HSE06 with spin–orbit coupling, r²SCAN's mean masses were 8% off for the electrons of 12 semiconductors and 13% off for the holes of nine, which were mostly too light."}, "notes": ["The distance to the next band is the least at one k-point, among the states within 0.1 eV of the edge.", "Spin–orbit coupling on its heavy atoms can change the masses markedly.", "Spin–orbit coupling splits a degenerate valence top, and in our tests on nine cubic crystals made the holes' density-of-states mass 1.8 times lighter.", "The remaining notes are on the crystal's structure and ground state.", "Nearly all the compounds of Fr from which the hull is built are copies of like elements' compounds, so a missing competing phase is likelier than usual.", "The gap of a halide in r²SCAN+rVV10 is typically 25 to 35% too narrow, by our tests.", "With spin–orbit coupling a gap in r²SCAN+rVV10 is usually too narrow, so it needn't be nearer the real one than the gap without."], "structure": {"cell": {"a": 11.024}, "sites": [["Fr", "8c", 0.25, 0.25, 0.25], ["Li", "4a", 0, 0, 0], ["Y", "4b", 0.5, 0.5, 0.5], ["Br", "24e", 0.248, 0, 0]], "relaxed_in": "r²SCAN+rVV10", "starting_structure": "a guess, made by putting other elements into another crystal's structure, with its cell estimated from like compounds, by learned potentials and a fit to DFT's volumes"}, "values": {"electron_mass_mₑ": 1.7, "electron_density_of_states_mass_mₑ": 4.1, "effective_density_of_conduction_states_at_300_K_per_cm3": 2.1e+20, "conduction_bottom_at": "Γ", "distance_to_the_next_conduction_band_eV": 0.0, "hole_mass_mₑ": 1.7, "hole_density_of_states_mass_mₑ": 6.8, "effective_density_of_valence_states_at_300_K_per_cm3": 4.4e+20, "valence_top_at": "Γ", "distance_to_the_next_valence_band_eV": 0.0}, "ground_state": {"method": "r²SCAN+rVV10", "program": "dft", "energy_above_hull_meV_per_atom": 0, "magnetic_order": "none"}, "notes_on_the_results": {"notes": ["Three bands meet at the conduction bottom, to within 5 meV.", "Three bands meet at the valence top, to within 5 meV."]}, "run_times": {"this_property": ["r²SCAN+rVV10 single point with band energies, 2 runs (10 atoms, 3×3×3 k-mesh): 23 s (bands at 16 k-points) and 29 s (bands at 25 k-points) on 4 vCPUs (Intel Xeon).", "r²SCAN+rVV10 single point with band energies, 4 runs (10 atoms, 3×3×3 k-mesh): from 17 s (bands at 76 k-points) to 57 s (bands at 320 k-points) on 16 vCPUs (Intel Xeon), summing to 2.3 min.", "BoltzTraP2, band interpolation and Boltzmann transport (10 atoms, 9 bands, 246 irreducible k-points): 10 s on 4 vCPUs (AMD EPYC).", "Together these used 41 vCPU-minutes."]}}